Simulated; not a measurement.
{"formula": "RbAs2S4", "space_group": "P-1", "property": "orbital make-up of the electronic states", "method": {"name": "r²SCAN+rVV10, with Löwdin's projections of the states", "program": "our DFT code", "known_error": "In our tests on 61 crystals, our DFT code and VASP agreed within 0.05 eV on a centre and 1 point on a share nine times in ten, but another choice of orbitals often changes a share by 10 to 60% of itself, and typically moves a centre by 0.1 eV, or by 0.3 for an early metal's d and 0.7 for a metal's p."}, "notes": ["Our DFT code projects the states on free atoms' orbitals, made orthogonal by Löwdin's method, and our own script averages over energy, so counts and shares are approximate.", "A shell's centre is the mean energy of the middle 80% of its filled states, over all its element's atoms, and its marks are the means around their 10% and 90% points. Its count includes its share of the bonds, so a formally empty shell has one too.", "Energies are from the valence-band top, and states are counted down to −17 eV. A shell may have gaps between its marks, so its centre is a mean and needn't be a level. Weight in a distant band can pull a mark far out, and the centre too.", "The shares of the highest filled and the lowest empty state are means over any states that are degenerate with them. Those within 0.3 eV can differ, since a flatter band nearby can outweigh that state.", "The rest of the states lies in shells that aren't named, such as most elements' outer s, or in no orbital, as between the atoms. Most metals' empty p shells aren't projected on, so their neighbours' counts and shares take in part of that weight.", "These states are calculated without spin–orbit coupling, which would split Rb 4p.", "The remaining notes are on the crystal's structure and ground state.", "The gap in r²SCAN+rVV10 is typically 20 to 30% too narrow, by our tests."], "values": {"filled_shells": {"Rb 4p": {"electrons_per_atom": 6.0, "centre_eV": -10.46, "lower_mark_eV": -10.7, "upper_mark_eV": -10.2}, "As 4s": {"electrons_per_atom": 1.8, "centre_eV": -10.15, "lower_mark_eV": -15.0, "upper_mark_eV": -2.1}, "As 4p": {"electrons_per_atom": 2.7, "centre_eV": null, "lower_mark_eV": null, "upper_mark_eV": -1.5}, "S 3p": {"electrons_per_atom": 4.5, "centre_eV": -2.63, "lower_mark_eV": -6.6, "upper_mark_eV": -0.6}}, "shares_within_0.3_eV_of_the_valence_band_top_percent": {"S 3p": 83, "As 4p": 7, "As 4s": 7, "the rest": 3}, "shares_within_0.3_eV_of_the_conduction_band_bottom_percent": {"S 3p": 41, "As 4p": 39, "As 4s": 4, "the rest": 15}, "shares_of_the_highest_filled_state_percent": {"S 3p": 83, "As 4p": 8, "As 4s": 6, "the rest": 3}, "shares_of_the_lowest_empty_state_percent": {"As 4p": 44, "S 3p": 36, "As 4s": 5, "the rest": 15}}, "structure": {"cell": {"a": 6.223, "b": 6.363, "c": 9.134, "alpha": 88.96, "beta": 98.71, "gamma": 103.21}, "sites": [["Rb", "2i", 0.1536, 0.3123, 0.4235], ["As", "2i", 0.1747, 0.3504, 0.9432], ["As", "2i", 0.4113, 0.8929, 0.1872], ["S", "2i", 0.0705, 0.8105, 0.2644], ["S", "2i", 0.1551, 0.6925, 0.9055], ["S", "2i", 0.4248, 0.9148, 0.5855], ["S", "2i", 0.4723, 0.4124, 0.7684]], "relaxed_in": "r²SCAN+rVV10", "starting_structure": "a guess, made by putting other elements into another crystal's structure, and relaxing or resizing it with learned potentials"}, "ground_state": {"method": "r²SCAN+rVV10", "program": "our DFT code", "energy_above_hull_meV_per_atom": 4, "magnetic_order": "none"}, "notes_on_the_results": {"notes": ["Part of As 4p lies far down, among the s bands, which pull its lower mark down to −12.2 eV, and can pull its centre too, which comes out at −4.52 eV, so neither is given as a value.", "The highest energy at which Rb 4p holds most of the states is −10.30 eV, with no empty range between that and the next filled states."]}, "run_times": {"this_property": ["Our DFT code, r²SCAN+rVV10 single point with density of states (14 atoms, 60 k-points, 540-point k-mesh for the density of states): 87 s on 16 vCPUs (Intel Xeon)."]}}